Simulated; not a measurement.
{"subject": "Diffusion of B along the Σ13 (431)[-111] symmetric tilt boundary of W (bcc)", "series": ["Solutes and the host's own atoms diffusing along the Σ13 (431)[-111] symmetric tilt boundary of W (bcc), in which the moving element changes", "Diffusion of B along grain boundaries of W (bcc), in which the boundary changes", "Diffusion of B along the Σ13 (431)[-111] symmetric tilt boundary of metals, in which the host changes"], "method": "Plane-wave PAW r²SCAN, at a cutoff of 330 eV, with no spin–orbit coupling, zero-point energy, tunnelling or entropy. The periodic cell has 160 sites and one defect, 10.4 Å from its images. Its size is fixed, as are the atoms at its second boundary, 12.7 Å away. The perfect crystal's cell has 128 sites, and meshes that are about as dense. A learned potential proposed the defect's forms and the hops between them, some of several atoms at once, within about 4.5 Å of the boundary. An optimiser of ours then relaxed on r²SCAN's forces the forms that might be lowest, and the forms and saddles of the lowest routes, aiming at 0.03 eV/Å, on 4 k-points and with a Gaussian smearing of 0.25 eV. Those runs had no spin. Hops in which atoms pass from site to site in a ring round the cell were left out. Each relaxed hop was traced from end to end, in steps that move no atom by more than about 1 Å, so a short one may have no points but its ends and its top. No frequencies were calculated. Each energy is a single point on 24 k-points, with a search for lower electronic states, extrapolated from a smearing of 0.15 eV. There the program solves a few k-points and interpolates to the rest, and the search's trials take a coarser mesh. The other methods are such single points on r²SCAN's deciding structures, on 24 k-points, scaled to their own volume of W: PBEsol (330 eV, lengths × 0.9952) and RPBE (330 eV, lengths × 1.0091). Lengths, charges and moments are r²SCAN's. A route is a chain of hops that carries B on without end, at least partly along the named direction, and its migration barrier is its highest point over that defect's lowest form. Each activation energy counts from the lowest state in its own cell, so where the boundary binds the mover it can have a higher one than the crystal and still carry more. An activation energy adds the cost of forming that defect from the lowest state of B in the same cell, with the host's atoms taken from or given to the perfect crystal. B was made to travel only as an interstitial.", "known_errors": "In random cases without a gap, a second search, twice as hard and on another potential, changed the easiest direction's value by 0.03 eV on average (2% of the mean value), and by over 0.1 eV in 4 of 32, and the other direction's by 0.02 eV on average (1% of the mean value), and by over 0.1 eV in 3 of 32. In tests, mostly of metals' grain boundaries, a new search in a cell of about twice the area changed the easiest direction's value by 0.15 eV on average (8% of the mean value), and by over 0.1 eV in 7 of 12, and the other direction's by 0.13 eV on average (6% of the mean value), and by over 0.1 eV in 3 of 11. One ordered boundary or interface at 0 K isn't a real one, which is more disordered and has many routes.", "lab_check": "This sort missed its lab check, of activation energies in metals. Differences between guests in one metal were off by 0.41 eV, or 148% of their measured size. Differences between metals' self-diffusion were off by 0.50 eV, or 54% of their measured size. Most guests' measurements are of the triple product, which includes segregation, and were compared with the route's top over the guest in the perfect crystal. The median of three of our higher-energy boundaries stood for a polycrystal. Each was taken in its easiest direction, though a real polycrystal needs the harder ones too.", "clean_boundary": {"method": "r²SCAN", "crystal": "bcc", "sigma": 13, "disorientation_deg": 27.8, "energy_J_m2": 2.544, "excess_volume_A": 0.31, "work_of_separation_J_m2": 5.02, "roomiest_hole_radius_A": 2.1, "roomiest_hole_radius_in_the_bulk_A": 1.77, "repeat_in_coincidence_cells": 1, "found_by": "A search of 2,739 trials on interatomic potentials, ranked by the learned PET-MAD, varied the grains' slide, the boundary's number of atoms and its repeat, at the crystal's composition. r²SCAN relaxed the lowest candidates, and this is the lowest of those that ended soundly, or the simplest that ties with it."}, "in_the_perfect_crystal": [{"defect": "B on a site", "searched": {"PET-MAD": {"starts": 5, "forms": 1}, "r²SCAN": {"forms": 1}}, "forms": [{"form": "A", "B": {"neighbours_A": {"W": [2.35, 2.35, 2.35, 2.35, 2.43]}, "next_atom_beyond_those_A": 3.24, "Voronoi_volume_A3": 14.9, "from_the_nearest_W_site_A": 0.78, "Bader_charge_e": -0.78}, "over_the_lowest_form_eV": {"r²SCAN": 0.0}}], "lowest_form_over_the_lowest_state_of_B_here_eV": {"r²SCAN": 0.6, "PBEsol": 0.4, "RPBE": 0.55}}, {"defect": "B as an interstitial", "searched": {"PET-MAD": {"starts": 18, "forms": 1, "paths": 9}, "r²SCAN": {"forms": 1, "paths": 1}}, "forms": [{"form": "A", "B": {"neighbours_A": {"W": [1.97, 1.97, 2.21, 2.21, 2.21, 2.21]}, "next_atom_beyond_those_A": 3.55, "Voronoi_volume_A3": 9.6, "Bader_charge_e": -1.28}, "over_the_lowest_form_eV": {"r²SCAN": 0.0}}], "lowest_form_over_the_lowest_state_of_B_here_eV": {"r²SCAN": 0.0, "PBEsol": 0.0, "RPBE": 0.0}, "main_hops": [{"hop": 1, "between_forms": ["A", "A"], "atoms_that_move_A": [["B", 1.58]], "B_at_the_top": {"neighbours_A": {"W": [2.03, 2.03, 2.03, 2.03]}, "next_atom_beyond_those_A": 2.79, "Voronoi_volume_A3": 10.5, "Bader_charge_e": -0.98}, "top_over_its_two_ends_eV": {"r²SCAN": [1.7, 1.7]}, "top_over_the_lowest_form_eV": {"r²SCAN": 1.7}}], "lowest_route_in_any_direction": {"hops_in_a_repeat": 2, "repeat_A": 3.17, "highest_hop": 1, "migration_barrier_eV": {"r²SCAN": 1.7, "PBEsol": 1.6, "RPBE": 1.57}}}], "at_the_boundary": [{"defect": "B on a site", "searched": {"PET-MAD": {"starts": 23, "forms": 8}, "r²SCAN": {"forms": 2}}, "forms": [{"form": "A", "B": {"height_A": 0.74, "neighbours_A": {"W": [2.3, 2.36, 2.46, 2.57, 2.61, 2.66, 2.77]}, "next_atom_beyond_those_A": 2.96, "Voronoi_volume_A3": 14.1, "from_the_nearest_W_site_A": 0.47, "Bader_charge_e": -0.92}, "over_the_lowest_form_eV": {"r²SCAN": 0.0}}], "lowest_form_over_the_lowest_state_of_B_here_eV": {"r²SCAN": 1.77, "PBEsol": 1.65, "RPBE": 1.68}}, {"defect": "B as an interstitial", "searched": {"PET-MAD": {"starts": 105, "forms": 20, "paths": 159}, "r²SCAN": {"forms": 5, "paths": 7, "further_tops_looked_at": 2}}, "forms": [{"form": "A", "B": {"height_A": 0.6, "neighbours_A": {"W": [2.2, 2.23, 2.27, 2.34, 2.34, 2.44, 2.45]}, "next_atom_beyond_those_A": 3.19, "Voronoi_volume_A3": 11.8, "Bader_charge_e": -1.07}, "over_the_lowest_form_eV": {"r²SCAN": 0.0}}, {"form": "B", "B": {"height_A": 1.29, "neighbours_A": {"W": [2.13, 2.14, 2.19, 2.22, 2.23, 2.24]}, "next_atom_beyond_those_A": 3.17, "Voronoi_volume_A3": 10.9, "Bader_charge_e": -1.21}, "host_atoms_well_off_their_sites": 1, "over_the_lowest_form_eV": {"r²SCAN": 0.66}}, {"form": "C", "B": {"height_A": 1.8, "neighbours_A": {"W": [2.1, 2.14, 2.21, 2.23, 2.26, 2.27]}, "next_atom_beyond_those_A": 3.34, "Voronoi_volume_A3": 11.3, "Bader_charge_e": -1.19}, "host_atoms_well_off_their_sites": 1, "over_the_lowest_form_eV": {"r²SCAN": 1.1}}, {"form": "D", "B": {"height_A": 2.65, "neighbours_A": {"W": [2.1, 2.17, 2.21, 2.21, 2.21, 2.33]}, "next_atom_beyond_those_A": 3.26, "Voronoi_volume_A3": 11.4, "Bader_charge_e": -1.11}, "host_atoms_well_off_their_sites": 1, "over_the_lowest_form_eV": {"r²SCAN": 2.21}}, {"form": "E", "B": {"height_A": 2.61, "neighbours_A": {"W": [2.11, 2.18, 2.18, 2.21, 2.22, 2.38]}, "next_atom_beyond_those_A": 3.16, "Voronoi_volume_A3": 11.7, "Bader_charge_e": -1.16}, "host_atoms_well_off_their_sites": 2, "over_the_lowest_form_eV": {"r²SCAN": 2.82}}], "lowest_form_over_the_lowest_state_of_B_here_eV": {"r²SCAN": 0.0, "PBEsol": 0.0, "RPBE": 0.0}, "main_hops": [{"hop": 1, "between_forms": ["A", "A"], "atoms_that_move_A": [["B", 2.74]], "B_at_the_top": {"height_A": 0.66, "neighbours_A": {"W": [2.12, 2.16, 2.33, 2.34, 2.4]}, "next_atom_beyond_those_A": 2.74, "Voronoi_volume_A3": 12.9, "Bader_charge_e": -0.82}, "top_over_its_two_ends_eV": {"r²SCAN": [0.95, 0.95]}, "top_over_the_lowest_form_eV": {"r²SCAN": 0.95}}, {"hop": 2, "between_forms": ["B", "D"], "atoms_that_move_A": [["B", 2.14], ["W", 0.98]], "B_at_the_top": {"height_A": 2.32, "neighbours_A": {"W": [2.1, 2.11, 2.31, 2.44]}, "next_atom_beyond_those_A": 2.63, "Voronoi_volume_A3": 12.5, "Bader_charge_e": -0.83}, "top_over_its_two_ends_eV": {"r²SCAN": [1.79, 0.24]}, "top_over_the_lowest_form_eV": {"r²SCAN": 2.45}}, {"hop": 3, "between_forms": ["A", "C"], "atoms_that_move_A": [["B", 2.55], ["W", 1.15]], "B_at_the_top": {"height_A": 1.18, "neighbours_A": {"W": [2.07, 2.07, 2.11, 2.13]}, "next_atom_beyond_those_A": 2.53, "Voronoi_volume_A3": 11.8, "Bader_charge_e": -1.02}, "top_over_its_two_ends_eV": {"r²SCAN": [2.55, 1.45]}, "top_over_the_lowest_form_eV": {"r²SCAN": 2.55}}, {"hop": 4, "between_forms": ["E", "D"], "atoms_that_move_A": [["W", 1.96], ["W", 1.05]], "W_at_the_top": {"height_A": 1.51, "neighbours_A": {"B": [2.04]}, "next_atom_beyond_those_A": 2.5, "Voronoi_volume_A3": 15.4, "Bader_charge_e": 0.08}, "top_over_its_two_ends_eV": {"r²SCAN": [0.35, 0.96]}, "top_over_the_lowest_form_eV": {"r²SCAN": 3.17}}, {"hop": 5, "between_forms": ["A", "E"], "atoms_that_move_A": [["B", 2.55], ["W", 1.08], ["W", 1.04]], "B_at_the_top": {"height_A": 1.76, "neighbours_A": {"W": [2.08, 2.11, 2.37, 2.6, 2.62, 2.63]}, "next_atom_beyond_those_A": 2.97, "Voronoi_volume_A3": 13.8, "Bader_charge_e": -0.84}, "top_over_its_two_ends_eV": {"r²SCAN": [3.2, 0.38]}, "top_over_the_lowest_form_eV": {"r²SCAN": 3.2}}], "lowest_route_along_[-111]": {"hops_in_a_repeat": 1, "repeat_A": {"[-111]": 2.74, "[2-57]": 0.0}, "highest_hop": 1, "migration_barrier_eV": {"r²SCAN": 0.95, "PBEsol": 0.95, "RPBE": 0.9}}, "lowest_route_along_[2-57]": {"hops_in_a_repeat": 10, "repeat_A": {"[-111]": 0.91, "[2-57]": 9.33}, "highest_hop": 5, "migration_barrier_eV": {"r²SCAN": 3.2, "PBEsol": 3.09, "RPBE": 2.9}}}], "result": {"in the perfect crystal": {"carried_in_r²SCAN_by": "B as an interstitial", "activation_energy_eV": {"r²SCAN": 1.7, "PBEsol": 1.6, "RPBE": 1.57}}, "along [-111]": {"carried_in_r²SCAN_by": "B as an interstitial", "activation_energy_eV": {"r²SCAN": 0.95, "PBEsol": 0.95, "RPBE": 0.9}}, "along [2-57]": {"carried_in_r²SCAN_by": "B as an interstitial", "activation_energy_eV": {"r²SCAN": 3.2, "PBEsol": 3.09, "RPBE": 2.9}}, "segregation_energy_eV_negative_if_bound": {"r²SCAN": -3.3, "PBEsol": -3.23, "RPBE": -2.99}, "easiest_top_over_the_lowest_state_in_the_perfect_crystal_eV": {"r²SCAN": -2.36, "PBEsol": -2.28, "RPBE": -2.1}, "easiest_direction_less_the_perfect_crystal_eV": {"r²SCAN": -0.75, "PBEsol": -0.66, "RPBE": -0.67}, "agreement": "The methods agree on the sign. In r²SCAN, PBEsol and RPBE the activation energy is lower along the boundary. They span 0.09 eV, or 12% of the largest.", "with_the_segregation_energy_counted": {"about": "That difference plus the segregation energy is the change in the activation energy of the flux of B, while it's dilute and in equilibrium with the perfect crystal. A strongly bound one soon fills its sites, and then gains less.", "easiest_direction_less_the_perfect_crystal_eV": {"r²SCAN": -4.06, "PBEsol": -3.89, "RPBE": -3.66}, "agreement": "The methods agree on the sign. In r²SCAN, PBEsol and RPBE that flux has a lower activation energy along the boundary. They span 0.40 eV, or 10% of the largest."}, "log10_rates": {"about": "The common logarithm of (kT/h) exp(−E/kT), per second, with that activation energy as E. The prefactor is assumed, and entropies and correlation are left out, so it may be off by a few powers of ten.", "at_100_C": {"easiest direction": {"r²SCAN": 0.1, "PBEsol": 0.1, "RPBE": 0.7, "spread": 0.6}, "perfect crystal": {"r²SCAN": -10.1, "PBEsol": -8.7, "RPBE": -8.3, "spread": 1.8}}, "at_400_C": {"easiest direction": {"r²SCAN": 6.0, "PBEsol": 6.0, "RPBE": 6.4, "spread": 0.4}, "perfect crystal": {"r²SCAN": 0.4, "PBEsol": 1.2, "RPBE": 1.4, "spread": 1.0}}}}, "structures": {"of": "B as an interstitial, at the boundary, relaxed in r²SCAN", "cell_A": [[10.9777, 0.0, 0.0], [-4.574, 9.3292, 0.0], [0.0, 0.0, 25.4764]], "boundary_at_z_A": 12.74, "symbols": "W W W W W W W W W W W W W W W W W W W W W W W W W W W W W W W W W W W W W W W W W W W W W W W W W W W W W W W W W W W W W W W W W W W W W W W W W W W W W W W W W W W W W W W W W W W W W W W W W W W W W W W W W W W W W W W W W W W W W W W W W W W W W W W W W W W W W W W W W W W W W W W W W W W W W W W W W W W W W W W W B", "lowest_form_A": [[3.29, 6.34, 0.62], [2.52, 8.93, 0.95], [0.81, 2.22, 1.76], [1.27, 6.88, 23.72], [2.06, 4.26, 24.53], [2.83, 1.67, 24.85], [6.03, 6.34, 0.62], [5.27, 8.93, 0.95], [3.55, 2.22, 1.76], [4.01, 6.88, 23.72], [4.81, 4.26, 24.53], [5.58, 1.67, 24.85], [8.78, 6.34, 0.62], [8.01, 8.93, 0.95], [6.3, 2.22, 1.76], [6.76, 6.88, 23.72], [7.55, 4.26, 24.53], [8.32, 1.67, 24.85], [11.52, 6.34, 0.62], [10.76, 8.93, 0.95], [9.04, 2.22, 1.76], [9.5, 6.88, 23.72], [10.3, 4.26, 24.53], [11.06, 1.67, 24.85], [2.46, 4.63, 2.36], [1.56, 7.18, 2.97], [2.52, 0.33, 3.51], [1.6, 2.84, 4.21], [0.66, 5.36, 4.82], [2.49, 7.87, 5.43], [0.68, 1.03, 6.03], [2.49, 3.55, 6.69], [1.59, 6.06, 7.28], [3.42, 8.56, 7.91], [1.57, 1.74, 8.52], [0.64, 4.24, 9.17], [2.52, 6.74, 9.73], [0.7, -0.03, 10.38], [2.38, 2.38, 10.99], [1.52, 4.96, 11.64], [0.8, 7.57, 12.13], [0.36, 3.01, 13.35], [1.17, 0.45, 13.64], [2.88, 7.28, 14.61], [1.23, 4.78, 15.05], [2.11, 2.2, 15.69], [1.13, 9.06, 16.27], [2.06, 6.51, 17.0], [2.99, 3.99, 17.57], [1.17, 1.48, 18.17], [2.98, 8.31, 18.79], [1.16, 5.77, 19.45], [2.06, 3.26, 20.04], [0.24, 0.75, 20.65], [2.07, 7.55, 21.26], [3.0, 5.03, 21.97], [1.12, 2.54, 22.5], [2.93, 9.31, 23.11], [5.21, 4.63, 2.36], [4.31, 7.18, 2.97], [5.27, 0.33, 3.51], [4.34, 2.84, 4.22], [3.41, 5.36, 4.82], [5.23, 7.87, 5.43], [3.42, 1.03, 6.03], [5.24, 3.55, 6.69], [4.34, 6.06, 7.29], [6.16, 8.57, 7.91], [4.32, 1.74, 8.52], [3.39, 4.24, 9.18], [5.27, 6.75, 9.74], [3.46, -0.04, 10.38], [5.14, 2.37, 10.99], [4.37, 4.95, 11.63], [3.54, 7.46, 12.14], [3.13, 3.11, 13.35], [3.9, 0.46, 13.63], [5.63, 7.2, 14.54], [4.01, 4.76, 15.17], [4.85, 2.18, 15.7], [3.9, 9.07, 16.29], [4.82, 6.53, 17.0], [5.75, 3.99, 17.58], [3.91, 1.48, 18.17], [5.73, 8.31, 18.79], [3.91, 5.77, 19.45], [4.8, 3.26, 20.05], [2.98, 0.75, 20.65], [4.81, 7.56, 21.26], [5.74, 5.03, 21.97], [3.86, 2.54, 22.5], [5.67, 9.31, 23.11], [7.95, 4.63, 2.37], [7.05, 7.18, 2.97], [8.01, 0.33, 3.51], [7.08, 2.84, 4.22], [6.16, 5.36, 4.82], [7.98, 7.87, 5.43], [6.17, 1.03, 6.03], [7.98, 3.55, 6.69], [7.08, 6.06, 7.29], [8.9, 8.57, 7.9], [7.07, 1.74, 8.52], [6.15, 4.25, 9.19], [8.01, 6.75, 9.75], [6.2, -0.05, 10.4], [7.87, 2.38, 10.99], [7.07, 5.01, 11.74], [6.3, 7.58, 12.13], [5.88, 3.03, 13.35], [6.65, 0.44, 13.63], [8.35, 7.18, 14.52], [6.71, 4.75, 15.11], [7.6, 2.19, 15.71], [6.64, 9.04, 16.26], [7.56, 6.52, 16.98], [8.49, 3.99, 17.57], [6.66, 1.48, 18.18], [8.47, 8.31, 18.78], [6.66, 5.77, 19.45], [7.55, 3.26, 20.05], [5.72, 0.75, 20.65], [7.56, 7.55, 21.26], [8.49, 5.03, 21.97], [6.61, 2.54, 22.5], [8.42, 9.31, 23.11], [10.7, 4.63, 2.36], [9.8, 7.18, 2.97], [10.75, 0.33, 3.51], [9.83, 2.84, 4.21], [8.9, 5.36, 4.82], [10.72, 7.87, 5.43], [8.91, 1.03, 6.03], [10.72, 3.55, 6.69], [9.82, 6.06, 7.29], [11.65, 8.56, 7.9], [9.8, 1.74, 8.52], [8.88, 4.26, 9.21], [10.75, 6.75, 9.74], [8.93, -0.04, 10.4], [10.61, 2.39, 10.98], [9.79, 5.01, 11.74], [9.05, 7.6, 12.12], [8.62, 3.02, 13.36], [9.39, 0.44, 13.64], [11.07, 7.22, 14.53], [9.46, 4.75, 15.1], [10.35, 2.2, 15.71], [9.37, 9.05, 16.25], [10.3, 6.51, 16.97], [11.23, 3.99, 17.56], [9.41, 1.48, 18.18], [11.21, 8.31, 18.78], [9.4, 5.77, 19.44], [10.29, 3.27, 20.04], [8.47, 0.75, 20.65], [10.3, 7.55, 21.26], [11.23, 5.03, 21.96], [9.35, 2.54, 22.51], [11.16, 9.31, 23.11], [2.84, 5.44, 13.34]], "top_of_the_easiest_route_A": [[3.29, 6.34, 0.62], [2.52, 8.93, 0.95], [0.81, 2.22, 1.76], [1.27, 6.88, 23.72], [2.06, 4.26, 24.53], [2.83, 1.67, 24.85], [6.03, 6.34, 0.62], [5.27, 8.93, 0.95], [3.55, 2.22, 1.76], [4.01, 6.88, 23.72], [4.81, 4.26, 24.53], [5.58, 1.67, 24.85], [8.78, 6.34, 0.62], [8.01, 8.93, 0.95], [6.3, 2.22, 1.76], [6.76, 6.88, 23.72], [7.55, 4.26, 24.53], [8.32, 1.67, 24.85], [11.52, 6.34, 0.62], [10.76, 8.93, 0.95], [9.04, 2.22, 1.76], [9.5, 6.88, 23.72], [10.3, 4.26, 24.53], [11.06, 1.67, 24.85], [2.47, 4.63, 2.36], [1.57, 7.18, 2.97], [2.52, 0.33, 3.5], [1.6, 2.84, 4.21], [0.67, 5.36, 4.81], [2.49, 7.87, 5.42], [0.68, 1.03, 6.03], [2.49, 3.55, 6.67], [1.6, 6.06, 7.28], [3.43, 8.57, 7.9], [1.58, 1.74, 8.52], [0.65, 4.25, 9.2], [2.52, 6.75, 9.72], [0.7, -0.04, 10.4], [2.4, 2.38, 11.0], [1.55, 5.0, 11.68], [0.83, 7.59, 12.12], [0.4, 3.07, 13.36], [1.18, 0.49, 13.63], [2.86, 7.21, 14.58], [1.19, 4.76, 15.14], [2.1, 2.19, 15.7], [1.13, 9.05, 16.26], [2.05, 6.52, 17.01], [2.98, 3.98, 17.63], [1.16, 1.48, 18.18], [2.97, 8.31, 18.79], [1.15, 5.77, 19.46], [2.05, 3.26, 20.06], [0.23, 0.75, 20.66], [2.06, 7.55, 21.26], [2.99, 5.03, 21.97], [1.12, 2.54, 22.51], [2.93, 9.31, 23.11], [5.21, 4.63, 2.36], [4.31, 7.18, 2.97], [5.27, 0.33, 3.5], [4.34, 2.84, 4.21], [3.41, 5.36, 4.81], [5.24, 7.87, 5.42], [3.43, 1.03, 6.02], [5.25, 3.55, 6.67], [4.35, 6.06, 7.27], [6.17, 8.57, 7.9], [4.33, 1.74, 8.51], [3.38, 4.23, 9.11], [5.28, 6.76, 9.71], [3.46, -0.03, 10.38], [5.15, 2.36, 10.98], [4.31, 4.91, 11.43], [3.57, 7.52, 12.14], [3.16, 3.21, 13.35], [3.9, 0.5, 13.6], [5.62, 7.23, 14.58], [3.93, 4.74, 15.3], [4.85, 2.19, 15.7], [3.87, 9.06, 16.26], [4.81, 6.54, 17.03], [5.75, 3.98, 17.6], [3.91, 1.48, 18.18], [5.72, 8.32, 18.79], [3.9, 5.77, 19.47], [4.8, 3.26, 20.06], [2.97, 0.75, 20.66], [4.81, 7.56, 21.27], [5.74, 5.03, 21.97], [3.86, 2.54, 22.51], [5.67, 9.31, 23.11], [7.96, 4.62, 2.36], [7.06, 7.18, 2.97], [8.02, 0.33, 3.5], [7.09, 2.84, 4.21], [6.16, 5.36, 4.81], [7.98, 7.87, 5.42], [6.18, 1.03, 6.03], [7.99, 3.55, 6.68], [7.1, 6.06, 7.28], [8.91, 8.57, 7.9], [7.08, 1.74, 8.52], [6.17, 4.24, 9.15], [8.02, 6.75, 9.74], [6.22, -0.04, 10.38], [7.89, 2.39, 10.99], [7.08, 4.99, 11.69], [6.31, 7.52, 12.13], [5.87, 3.09, 13.35], [6.64, 0.48, 13.61], [8.35, 7.2, 14.52], [6.7, 4.77, 15.13], [7.59, 2.19, 15.7], [6.63, 9.06, 16.27], [7.56, 6.52, 16.99], [8.48, 3.99, 17.57], [6.65, 1.48, 18.18], [8.46, 8.31, 18.78], [6.65, 5.77, 19.46], [7.54, 3.26, 20.05], [5.72, 0.75, 20.65], [7.56, 7.55, 21.26], [8.48, 5.03, 21.97], [6.61, 2.54, 22.51], [8.42, 9.31, 23.11], [10.7, 4.63, 2.36], [9.8, 7.18, 2.97], [10.76, 0.33, 3.5], [9.83, 2.84, 4.21], [8.9, 5.36, 4.82], [10.73, 7.87, 5.42], [8.92, 1.03, 6.03], [10.73, 3.55, 6.69], [9.84, 6.06, 7.29], [11.66, 8.56, 7.9], [9.82, 1.74, 8.52], [8.9, 4.26, 9.2], [10.76, 6.76, 9.74], [8.95, -0.04, 10.39], [10.63, 2.39, 11.0], [9.81, 5.02, 11.74], [9.05, 7.6, 12.12], [8.62, 3.05, 13.36], [9.38, 0.45, 13.63], [11.1, 7.2, 14.53], [9.44, 4.76, 15.11], [10.34, 2.19, 15.7], [9.37, 9.05, 16.25], [10.29, 6.52, 16.98], [11.22, 3.99, 17.58], [9.4, 1.49, 18.17], [11.2, 8.31, 18.78], [9.39, 5.77, 19.45], [10.28, 3.26, 20.05], [8.46, 0.75, 20.65], [10.3, 7.55, 21.26], [11.22, 5.03, 21.97], [9.35, 2.54, 22.51], [11.16, 9.31, 23.11], [4.31, 5.7, 13.4]]}, "run_times": ["search for forms and paths on the learned potential PET-MAD, 14 runs (128 to 161 atoms): 3 to 2,001 s each on 8 vCPUs (AMD EPYC, Intel Xeon).", "search for forms and paths on the learned potential PET-MAD (161 atoms): 1,587 s on 16 vCPUs (AMD EPYC).", "force constants on the learned potential PET-MAD, from which DFT's optimiser starts, 6 runs (160 to 161 atoms): 44 to 132 s each on 8 vCPUs (AMD EPYC, Intel Xeon).", "r²SCAN relaxations of forms, paths and saddles in the DFT code, 8 runs (160 to 161 atoms): 10 to 69 s each on one H100.", "r²SCAN single point, with a search for lower electronic states, in the DFT code, 13 runs (128 to 161 atoms): 28 to 38 s each on one H100.", "PBEsol stresses of the perfect crystal, for its lattice, in the DFT code (1 atoms): 4 s on 16 vCPUs (AMD EPYC).", "PBEsol single point, with a search for lower electronic states, in the DFT code, 6 runs (129 to 161 atoms): 17 to 30 s each on one H100.", "RPBE stresses of the perfect crystal, for its lattice, in the DFT code (1 atoms): 5 s on 16 vCPUs (AMD EPYC).", "RPBE single point, with a search for lower electronic states, in the DFT code, 6 runs (128 to 161 atoms): 14 to 31 s each on one H100.", "r²SCAN single point, with a search for lower electronic states, in the DFT code, 2 runs (128 to 160 atoms): 241 to 2,840 s each on 16 vCPUs (AMD EPYC, Intel Xeon).", "PBEsol single point, with a search for lower electronic states, in the DFT code, 2 runs (128 to 160 atoms): 88 to 579 s each on 16 vCPUs (AMD EPYC, Intel Xeon).", "RPBE single point, with a search for lower electronic states, in the DFT code, 2 runs (128 to 160 atoms): 81 to 888 s each on 16 vCPUs (AMD EPYC, Intel Xeon).", "r²SCAN relaxations of forms, paths and saddles in the DFT code, 3 runs (128 to 129 atoms): 159 to 241 s each on 8 vCPUs (AMD EPYC).", "PBEsol single point, with a search for lower electronic states, in the DFT code, 2 runs (128 to 129 atoms): 14 to 16 s each on one H200.", "r²SCAN single point, with a search for lower electronic states, in the DFT code (129 atoms): 30 s on one H200.", "RPBE single point, with a search for lower electronic states, in the DFT code, 2 runs (129 atoms): 15 to 21 s each on one H200."]}